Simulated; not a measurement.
{"formula": "Fr2RbHgF6", "space_group": "Fm-3m", "property": "magnetic ground state among collinear orders", "method": {"name": "r²SCAN", "program": "dft", "known_error": "On insulators without a U in our tests, it told rightly whether a magnet has a net moment or is an antiferromagnet in 124 of 135, missed measured ordered moments by 0.4 μB on average, and gave an order to 9 of 22 that really have none."}, "notes": ["The moments are spins alone, and a site's is that within a sphere whose radius is about 0.4 of its atom's shortest bond.", "The values with spin–orbit coupling rest on a further run, with no atom moved and the spins started along c. All the others leave it out.", "Nearly all the compounds of Fr from which the hull is built are copies of like elements' compounds, so a missing competing phase is likelier than usual.", "The ground state's two gaps alone don't show whether spin–orbit coupling has inverted the bands."], "caution": "Some of these results are doubtful; see the notes after them.", "values": {"magnetic_order": "ferromagnetic", "kind_of_order_is_decided_in_this_method": false, "net_moment_μB_per_formula_unit": 1.0, "magnetisation_T": 0.052, "site_moments_μB": {"Hg": 0.32, "F": [0.18, 0.08]}, "with_spin_orbit": {"sizes_of_spin_moments_μB": {"Hg": 0.33, "F": {"from": 0.07, "to": 0.18}}, "net_spin_moment_μB_per_formula_unit": 0.98}, "without_it_on_the_same_k_points": {"sizes_of_spin_moments_μB": {"Hg": 0.32, "F": {"from": 0.08, "to": 0.18}}, "net_spin_moment_μB_per_formula_unit": 1.0}, "list_of_orders_from_another_structure_or_filling": [{"order": "spins opposed in half of the Hg–Hg pairs at 6.78 Å", "energy_meV_per_magnetic_atom": 0.0}, {"order": "parallel spins", "energy_meV_per_magnetic_atom": 0}, {"order": "spins opposed in all of the Hg–Hg pairs at 6.78 Å", "energy_meV_per_magnetic_atom": 0.1}]}, "structure": {"cell": {"a": 9.64}, "sites": [["Fr", "8c", 0.25, 0.25, 0.25], ["Rb", "4a", 0, 0, 0], ["Hg", "4b", 0.5, 0.5, 0.5], ["F", "24e", 0.2744, 0, 0]], "relaxed_in": "r²SCAN", "starting_structure": "a guess, made by putting other elements into another crystal's structure, with its cell estimated from like compounds, by learned potentials and a fit to DFT's volumes"}, "ground_state": {"method": "r²SCAN", "program": "dft", "energy_above_hull_meV_per_atom": 0}, "notes_on_the_results": {"notes": ["By their coarse meshes of k-points, the list's energies can be several meV off.", "The runs in the list of orders had another structure, spin state or filling of the orbitals than the ground state, so their energies don't measure the coupling of its spins.", "The lowest orders that were compared lie within 1 meV per magnetic atom of each other, so in this method the crystal would order only below about 10 K, if at all, unless other pairs of spins couple more strongly.", "The magnetic order is undecided, since the lowest states are too close to rank with confidence. One of them has opposed spins and no net moment, and the values are for another.", "This is the lowest state found from 12 collinear starts. The list's distances and energies, per Hg, are from rougher runs with fewer k-points, on one structure close to the final one. With the two compared states relaxed and with the full k-points, the best other state lies within 0.1 meV per Hg of it.", "Parallel spins gain 42 meV per Hg on leaving the crystal's symmetry, under which the electrons share a degenerate level's orbitals equally. That comes from filling some of those orbitals rather than others, together with the distortion, and mostly from the filling if the atoms hardly move.", "A distortion to a lower symmetry strains the crystal by up to 2.5% and shifts atoms by up to 0.06 Å, which is averaged out in the structure that is given. Before that averaging, Hg has 6 F (2 at 2.06 and 4 at 2.23 Å).", "In r²SCAN, a gap as narrow as this crystal's is often half the real one, or less."]}}